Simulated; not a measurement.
{"what": "One H atom of 25 eV hits Si(100)-(2×1), with one Cl on each dimer atom, along the normal, as an ion from a plasma would", "aimed_at": "a point 0.1 Å from the highest Si atom", "series": "Other records change one of the energy, the projectile, the angle, the aim and the surface.", "method": "Born–Oppenheimer dynamics on r²SCAN forces from plane-wave PAW DFT in VASP, at a cutoff of 400 eV, with the PAW files Si_GW, H_GW and Cl_h, the Γ point, Gaussian smearing of 0.08 eV and no dipole correction. Our script moved the atoms by velocity Verlet, with a varying time step. The slab was relaxed in r²SCAN, to forces of 0.03 eV/Å, and starts at rest, with no thermal or zero-point motion. The H arrives as a neutral atom with 25 eV far from the surface, and stands for an ion that has been neutralised on its way in. It starts spin-polarised, and the total spin is free to change. The atoms at the slab's back are on weak springs, with friction and a mass of at least 16 daltons, so that they take up the shock as a deep solid would. Atoms over 6.1 Å to the side of the first contact have a weaker friction, which takes up what would have spread sideways, unless the projectile has touched them or they're off their sites. Spin-polarised states are tried as atoms come loose. They're also tried every 70 steps while a bond is broken. If a trial's state is lower, and the atom or group that gains the moment is loose, that gets the difference back as motion, having been pulled back by too high a state. Otherwise the difference is lost. Whatever comes clear of the slab is taken out of the cell, and its energy is corrected for the rest of its way by calculating it and the slab apart. The run ends 60 fs after the last atom had 1 eV or was on its way out, or at a limit of time or steps. It goes on for up to 510 fs after the hardest collision while a halogen, or a projectile heavier than He, is driven in and most of the energy is potential, since it may then rebound. If a bond has changed, an atom other than H is over 2 Å from its place, or the slab has gained or lost an atom, it's then relaxed with its back held, which is a sudden quench.", "surface": "The slab was cut from the bulk crystal, with 7 atomic layers and an H-capped back. The lowest 2 layers and their H are held. For this impact it was repeated sideways, to 2 times the area and thickened by 2.7 Å of its crystal. The cell is Si₁₄₄Cl₁₆H₃₂, over 236 Å², and 13.6 Å thick. Here only 64 atoms count as its back, and the rest are free.", "known_errors": "This is one trajectory, and no yield or mean. The first collision changes smoothly with the aim and the energy, but what leaves and what damage stays can change wholly with a shift of a few tenths of an Å, as a real surface's vibrations would bring. The surface is undamaged, where one under a plasma is soon disordered. The electrons stay in their ground state, so an ion's neutralisation energy and any heating of the electrons are left out. Along the part of its path that lies no more than 1 Å outside the slab, Lindhard and Scharff's formula puts the projectile's loss to them at 5.9 eV (23% of its energy), which is only a rough guide for so slow an atom. The usual cells' sizes and frictions were tested with the learned potential NEP89 and a ZBL repulsion, on 780 impacts of Ar at 25 to 75 eV on 13 surfaces, against cells of about 800 to 1,500 atoms, which for the amorphous ones were wider but no deeper. The projectile's fate was the same in 97%, and the energy that it kept differed by a mean 0.4% of the impact's. Where either cell lost an atom off its top, both lost as many in about 70%. The counts of broken bonds differed by 28% of their mean. This sort of impact hasn't been checked against measurements.", "depths": "Depths count down from the host's top, which is the highest atom of its own elements in the slab at rest, outside any loose molecule, and are negative above that. Bonds are judged by distance.", "first_atoms_near_the_line_of_flight_in_r²SCAN": [{"atom": "Cl", "depth_Å": -1.93, "off_the_line_by_Å": 0.75, "bonded_to": "1 Si", "its_shortest_bond_Å": 2.06, "Bader_charge_e": -0.73}, {"atom": "Si", "depth_Å": 0.0, "off_the_line_by_Å": 0.1, "bonded_to": "3 Si and 1 Cl", "its_shortest_bond_Å": 2.06, "Bader_charge_e": 0.68}, {"atom": "Si", "depth_Å": 1.21, "off_the_line_by_Å": 1.95, "bonded_to": "4 Si", "its_shortest_bond_Å": 2.35}, {"atom": "Si", "depth_Å": 4.02, "off_the_line_by_Å": 1.18, "bonded_to": "4 Si", "its_shortest_bond_Å": 2.33}], "the_hardest_collision": {"about": "The step with the greatest force on the projectile, before anything had left. Its potential energy counts from the slab at rest and the projectile far away, and is a single point in each method on r²SCAN's structures. ", "fs": 8.2, "depth_Å": -0.12, "nearest_atom": "Si", "distance_Å": 0.79, "r²SCAN_force_eV_per_Å": 67.4, "the_projectile's_kinetic_energy_eV": 9.84, "potential_energy_eV": {"r²SCAN": 14.46, "r²SCAN+rVV10": 14.43, "PBEsol": 14.25, "RPBE": 14.63}, "the_methods'_spread": "0.38 eV, which is 2% of the impact's energy"}, "starting_structure": {"about": "36 atoms at and beneath the first contact, relaxed in r²SCAN. All places are in Cartesian Å, with x and y from the aim, and z from the host's top. The line of flight crosses x = y = 0 at z = 0.00.", "cell": [[10.872, 10.872, 0.0], [-10.872, 10.872, 0.0], [0.0, 0.0, 27.6]], "r²SCAN_gap_on_these_k-points_eV": 1.22, "atoms": ["Cl 2.11 -2.23 1.94", "Cl -3.33 3.20 1.94", "Cl 4.82 0.48 1.94", "Cl -0.61 -4.95 1.94", "Cl -0.59 0.46 1.93", "Cl 2.13 3.18 1.93", "Cl -3.31 -2.25 1.93", "Si 1.62 -1.74 0.00", "Si 4.33 0.97 0.00", "Si -1.10 -4.46 0.00", "Si -3.82 3.69 0.00", "Si -0.09 -0.03 0.00", "Si 2.62 2.68 0.00", "Si -2.81 -2.75 0.00", "Si 3.41 -0.82 -1.21", "Si 0.69 -3.54 -1.21", "Si -2.02 4.61 -1.21", "Si -4.74 1.90 -1.21", "Si 0.83 1.76 -1.21", "Si -1.89 -0.96 -1.21", "Si 3.55 4.48 -1.21", "Si -4.61 -3.67 -1.21", "Si -0.60 3.19 -2.45", "Si -3.32 0.47 -2.45", "Si 4.84 -2.25 -2.45", "Si 2.12 -4.96 -2.45", "Si 2.12 0.47 -2.69", "Si -0.59 -2.25 -2.69", "Si -1.96 1.83 -3.84", "Si 0.76 4.54 -3.84", "Si -4.67 -0.89 -3.84", "Si 0.77 -0.89 -4.02", "Si 3.48 1.82 -4.02", "Si -1.95 -3.61 -4.02", "Si -0.62 0.49 -5.29", "Si 2.15 -2.28 -5.29"]}, "run_times": ["r²SCAN relaxation in VASP (192 atoms): 1,309 s on 32 vCPUs (AMD EPYC).", "single points of a free atom or molecule in VASP, in several spin states (r²SCAN) (1 atoms): 30 s on 16 vCPUs (AMD EPYC).", "a leg of a r²SCAN trajectory in VASP, 8 runs (193 atoms): 1,575 to 7,507 s each on 32 vCPUs (AMD EPYC, Intel Xeon).", "single points in VASP (r²SCAN, r²SCAN+rVV10, PBEsol, RPBE), 2 runs (192 to 193 atoms): 502 to 635 s each on 32 vCPUs (AMD EPYC).", "single points of a free atom or molecule in VASP, in several spin states (r²SCAN, r²SCAN+rVV10, PBEsol, RPBE) (1 atoms): 65 s on 16 vCPUs (AMD EPYC).", "r²SCAN single point in VASP, with Bader's charges by critic2 (192 atoms): 836 s on 32 vCPUs (Intel Xeon)."]}